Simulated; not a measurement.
{"formula": "Ba4YPt3O12", "space_group": "C2/m", "property": "magnetic ground state among collinear orders", "method": {"name": "r²SCAN", "program": "dft", "known_error": "On oxides and halides that come out as metals without a U in our tests, it told rightly whether a magnet has a net moment or is an antiferromagnet in 25 of 44, and gave moments to 32 of 38 that have no magnetic order. Its competing phases and elements may have used one too. Put on one zero, their energies agreed within 0.13 meV per atom in nine of ten, but about one magnetic run in fifty ended in another state."}, "notes": ["The moments are spins alone, and a site's is that within a sphere whose radius is about 0.4 of its atom's shortest bond.", "A label such as Pt1 counts that element's sites, in the structure's order.", "The values with spin–orbit coupling rest on a further run, with no atom moved and the spins started along c. All the others leave it out.", "Without a U, r²SCAN can turn an insulating oxide or halide with moments into a metal.", "r²SCAN can give a metal moments that are too large, or that the real one lacks, and can choose the wrong order."], "caution": "Some of these results are doubtful; see the notes after them.", "values": {"magnetic_order": "ferromagnetic", "kind_of_order_is_decided_in_this_method": false, "net_moment_μB_per_formula_unit": 0.95, "magnetisation_T": 0.037, "site_moments_μB": {"Pt1": 0.06, "Pt2": 0.13, "O1": 0.07, "O2": 0.03, "O3": 0.05}, "spin_polarisation_at_fermi_level_percent": -62, "with_spin_orbit": {"net_spin_moment_μB_per_formula_unit": 0.46}, "without_it_on_the_same_k_points": {"net_spin_moment_μB_per_formula_unit": 0.93}, "list_of_orders": [{"order": "parallel spins", "energy_meV_per_magnetic_atom": 0}, {"order": "no moments", "energy_meV_per_magnetic_atom": 6.6}]}, "structure": {"cell": {"a": 10.168, "b": 5.848, "c": 11.058, "beta": 113.29}, "sites": [["Ba", "4i", 0.1308, 0, 0.3726], ["Ba", "4i", 0.2759, 0, 0.8643], ["Y", "2a", 0, 0, 0], ["Pt", "2d", 0, 0.5, 0.5], ["Pt", "4i", 0.4314, 0, 0.2336], ["O", "4i", 0.2361, 0, 0.0958], ["O", "4i", 0.3768, 0, 0.6061], ["O", "8j", 0.0101, 0.2581, 0.8594], ["O", "8j", 0.1128, 0.2773, 0.6452]], "relaxed_in": "r²SCAN", "starting_structure": "a guess, made by putting other elements into another crystal's structure, and relaxing or resizing it with learned potentials"}, "ground_state": {"method": "r²SCAN", "program": "dft", "energy_above_hull_meV_per_atom": 7}, "notes_on_the_results": {"notes": ["By their coarse meshes of k-points, the list's energies can be several meV off.", "The polarisation is averaged over about 0.1 eV, and is negative since it favours the minority spin.", "The magnetic order is undecided, since a rougher run with opposed spins, which are slight within the atomic spheres, ended near or below parallel spins and wasn't followed up. The values are for the lowest of the other states.", "No state is clearly lower than this one, of those found from seven collinear starts. The list's distances and energies, per magnetic atom, are from rougher runs with fewer k-points, on the structure relaxed from parallel spins. With the full k-points, and relaxed only where that promised a gain, the best other state lies 5.2 meV per magnetic atom higher. One rougher run, whose opposed spins are slight within the atomic spheres, ended 2.4 meV per magnetic atom above parallel spins, and isn't counted among the other states. So their lead may be smaller. The atoms that count as magnetic here are 2/3 of the Pt.", "The ground state's Fermi level lies about 0.2 eV below a gap of about 2.3 eV, with 1 hole between them for every 20 atoms. A functional without exact exchange, or a high symmetry, can spread out a carrier that the real crystal traps. The majority spin has a gap of 2.54 eV, with the Fermi level within 0.05 eV of its lower edge."]}}